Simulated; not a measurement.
{"formula": "SiSb2", "space_group": "Pbam", "property": "Bader charges", "method": {"name": "r²SCAN+rVV10, with Bader's analysis of the density", "program": "our DFT code", "known_error": "In our tests on over 100 crystals, our DFT code's and VASP's mean charges of an element differed by 0.01 e in the median, and by about 0.3 e at most, in perchlorates, where our DFT code's match a calculation with all the electrons."}, "notes": ["Sites are numbered by element in the order of the structure's list, and are given only where an element's atoms differ by 0.05 e or more.", "A Bader charge is not an oxidation state: in a salt it's usually smaller, and in an alloy it also counts how the atoms share the space.", "Our own script averages the atoms' charges, and gives any maximum of the density on a bond between two like atoms of a non-metal or metalloid to those atoms.", "The values leave out spin–orbit coupling.", "The remaining notes are on the crystal's structure and ground state.", "Without spin–orbit coupling, a narrow gap in r²SCAN+rVV10 of a compound of Sb, Te, Hg or Tl can be too wide as well as too narrow."], "values": {"mean_charges_e": {"Si": 0.06, "Sb": -0.03}, "charges_of_unlike_sites_e": {"Sb1": -0.03, "Sb2": 0.0, "Sb3": -0.08, "Sb4": 0.0}, "mean_basin_volumes_Å3": {"Si": 21.5, "Sb": 33.4}}, "structure": {"cell": {"a": 10.831, "b": 16.053, "c": 4.067}, "sites": [["Si", "4g", 0.0897, 0.1381, 0], ["Si", "4h", 0.1898, 0.7615, 0.5], ["Sb", "4g", 0.1633, 0.2903, 0], ["Sb", "4g", 0.2727, 0.0331, 0], ["Sb", "4h", 0.0533, 0.8957, 0.5], ["Sb", "4h", 0.0849, 0.6127, 0.5]], "relaxed_in": "r²SCAN+rVV10", "starting_structure": "a guess, made by putting other elements into another crystal's structure, and relaxing or resizing it with learned potentials"}, "ground_state": {"method": "r²SCAN+rVV10", "program": "our DFT code", "energy_above_hull_meV_per_atom": 102, "magnetic_order": "none"}, "run_times": {"this_property": ["Our DFT code, r²SCAN+rVV10 single point with Bader charges (24 atoms, 60 k-points): 27 s on 16 vCPUs (AMD EPYC)."]}}